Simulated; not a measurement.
{"formula": "FrKAuSb", "space_group": "P2_1/m", "property": "effective masses", "method": {"name": "r²SCAN+rVV10 without spin–orbit coupling or phonons, as the bare bands' conductivity masses, averaged over each edge's carriers at 300 K", "program": "The DFT code and BoltzTraP2 26.3.1", "known_error": "In our tests against HSE06 with spin–orbit coupling, r²SCAN's mean masses were 8% off for the electrons of 12 semiconductors and 13% off for the holes of nine, which were mostly too light."}, "notes": ["A carrier's mass is the harmonic mean over directions.", "The distance to the next band is the least at one k-point, among the states within 0.1 eV of the edge.", "Spin–orbit coupling on its heavy atoms can change the masses markedly.", "Coordinates of k are in the reciprocal axes of the conventional cell.", "The remaining notes are on the crystal's structure and ground state.", "Nearly all the compounds of Fr from which the hull is built are copies of like elements' compounds, so a missing competing phase is likelier than usual.", "Without spin–orbit coupling, a narrow gap in r²SCAN+rVV10 of a compound of Sb, Te, Hg or Tl can be too wide as well as too narrow."], "values": {"electron_mass_mₑ": 0.39, "electron_masses_by_direction_mₑ": {"along b": 0.22, "along a": 0.43, "normal to the ab plane": 1.1}, "electron_density_of_states_mass_mₑ": 0.45, "effective_density_of_conduction_states_at_300_K_per_cm3": 7.6e+18, "conduction_bottom_at": "Γ", "distance_to_the_next_conduction_band_eV": 0.7, "hole_mass_mₑ": 1.2, "hole_masses_by_direction_mₑ": {"along b": 0.9, "at 12° from a": 1.3, "at 12° from the normal to the ab plane": 1.8}, "hole_density_of_states_mass_mₑ": 1.2, "effective_density_of_valence_states_at_300_K_per_cm3": 3.4e+19, "valence_top_at": "zone-boundary point k = (0, 0, 0.5)", "distance_to_the_next_valence_band_eV": 0.86}, "structure": {"cell": {"a": 6.283, "b": 6.781, "c": 7.554, "beta": 111.19}, "sites": [["Fr", "2e", 0.4411, 0.25, 0.8501], ["K", "2e", 0.7961, 0.25, 0.5424], ["Au", "2a", 0, 0, 0], ["Sb", "2e", 0.1843, 0.25, 0.2847]], "relaxed_in": "r²SCAN+rVV10", "starting_structure": "a guess, made by putting other elements into another crystal's structure, with its cell estimated from like compounds, by learned potentials and a fit to DFT's volumes"}, "ground_state": {"method": "r²SCAN+rVV10", "program": "dft", "energy_above_hull_meV_per_atom": 0, "magnetic_order": "none"}, "run_times": {"this_property": ["r²SCAN+rVV10 single point with band energies, 6 runs (8 atoms, 80 k-points): from 21 s (bands at 222 k-points) to 51 s (bands at 320 k-points) on 16 vCPUs (Intel Xeon), summing to 3.0 min.", "BoltzTraP2, band interpolation and Boltzmann transport (8 atoms, 2 bands, 734 irreducible k-points): 22 s on 4 vCPUs (Intel Xeon).", "Together these used 49 vCPU-minutes."]}}